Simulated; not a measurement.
{"series": "Selective deposition: AlH₃(NMe₃) [trihydrido(trimethylamine)aluminium] on a layer of each inhibitor on bare TiN(100)", "what_changes": "the inhibitor", "about": "These values are gathered from the members' own records, and the series may have further members that aren't given here. A pair of members is compared in the methods that have both. The methods disagree on it if two put it in opposite orders, each by more than any stated margin, and it's otherwise too close to tell if one is within that margin. Signs are counted likewise. A percentage is null where the mean size is within the margin. Agreement between methods doesn't show that they're right.", "quantities": [{"quantity": "the whole precursor's adsorption energy on the full layer, in eV", "methods_and_checks": ["Plane-wave PAW DFT on slabs in the DFT code. Learned potentials proposed the structures, r²SCAN+rVV10 converged them, and any other method is a single point on those. Energies have no zero-point terms. Each member has the fastest of its searched reactions, by transition-state theory at 250 °C and 10 Pa, so the sort can change along the series. A product can fall back until its by-product leaves, or until a further step uses it up, which is assumed to take a second. An H atom that splits off an arriving molecule on a metal is assumed not to return. The layer is one packing in a small periodic cell, on an ideal slab, and a missing molecule repeats in every cell. A real layer has a range of gaps, and boundaries and dirt, and can spread aside to make room. A co-reactant can also change it, as by hydrolysing a silane's remaining ligands. So these numbers don't say whether a real film grows. No barrier in a layer has been checked against a measurement. Forty cases on layers were searched again, from another seed and with twice the effort. In r²SCAN+rVV10, 76 bound states moved by 0.06 eV on average (5% of the binding), and three were lower by 0.2 to 0.9 eV. 126 reactions' tops moved by 0.15 eV (13% of their mean distance from the gas's level): 12 were lower by 0.2 to 1.3 eV, and 14 higher by 0.2 to 1.0. So the fastest rate at 250 °C moved over a hundredfold on 17 of 75 faces. Both searches share their potentials and their rules for sites, and can miss the same path. These are calculated steps on ideal slabs, and no forecast of whether or where a film grows, even where the methods agree. A rule that we built on such steps called 22 of 50 published cases of selective deposition rightly (44%), where always saying “no selectivity” gets 25."], "members": [{"member": "BuSH [butanethiol]", "r²SCAN+rVV10": -0.28, "rev-vdW-DF2": -0.26, "optB88-vdW": -0.39}, {"member": "aniline", "r²SCAN+rVV10": -0.34, "rev-vdW-DF2": -0.3, "optB88-vdW": -0.45}], "agreement": {"margin": 0.1, "all methods": {"on_each_member's_sign": {"agree": 2, "disagree": 0}, "on_each_pair's_order": {"agree": 0, "disagree": 0, "too_close_to_tell": 1}}, "rev-vdW-DF2 against r²SCAN+rVV10": {"on_each_member's_sign": {"agree": 2, "disagree": 0}, "on_each_pair's_order": {"agree": 0, "disagree": 0, "too_close_to_tell": 1}, "mean_difference": 0.03, "mean_absolute_difference_as_percent_of_the_mean_size": 9.7, "mean_absolute_difference_in_changes_between_members_as_percent_of_their_mean_size": null}, "optB88-vdW against r²SCAN+rVV10": {"on_each_member's_sign": {"agree": 2, "disagree": 0}, "on_each_pair's_order": {"agree": 0, "disagree": 0, "too_close_to_tell": 1}, "mean_difference": -0.11, "mean_absolute_difference_as_percent_of_the_mean_size": 35.5, "mean_absolute_difference_in_changes_between_members_as_percent_of_their_mean_size": null}}}, {"quantity": "the energy of the fastest reaction's top on the full layer, from the reactants, in eV", "methods_and_checks": ["Plane-wave PAW DFT on slabs in the DFT code. Learned potentials proposed the structures, r²SCAN+rVV10 converged them, and any other method is a single point on those. Energies have no zero-point terms. Each member has the fastest of its searched reactions, by transition-state theory at 250 °C and 10 Pa, so the sort can change along the series. A product can fall back until its by-product leaves, or until a further step uses it up, which is assumed to take a second. An H atom that splits off an arriving molecule on a metal is assumed not to return. The layer is one packing in a small periodic cell, on an ideal slab, and a missing molecule repeats in every cell. A real layer has a range of gaps, and boundaries and dirt, and can spread aside to make room. A co-reactant can also change it, as by hydrolysing a silane's remaining ligands. So these numbers don't say whether a real film grows. No barrier in a layer has been checked against a measurement. Forty cases on layers were searched again, from another seed and with twice the effort. In r²SCAN+rVV10, 76 bound states moved by 0.06 eV on average (5% of the binding), and three were lower by 0.2 to 0.9 eV. 126 reactions' tops moved by 0.15 eV (13% of their mean distance from the gas's level): 12 were lower by 0.2 to 1.3 eV, and 14 higher by 0.2 to 1.0. So the fastest rate at 250 °C moved over a hundredfold on 17 of 75 faces. Both searches share their potentials and their rules for sites, and can miss the same path. These are calculated steps on ideal slabs, and no forecast of whether or where a film grows, even where the methods agree. A rule that we built on such steps called 22 of 50 published cases of selective deposition rightly (44%), where always saying “no selectivity” gets 25."], "members": [{"member": "BuSH [butanethiol]", "note": "[C₄H₉S]* + AlH₃(NMe₃) → H* + [C₄H₉S]AlH₂(NMe₃), where the inhibitor's group is in square brackets. Its top is a constrained structure, and no saddle. Somewhere on its path other bonds changed too, or an inhibitor was pushed up.", "r²SCAN+rVV10": 1.43, "rev-vdW-DF2": 1.82, "optB88-vdW": 1.69}, {"member": "aniline", "note": "[C₆H₅N]H* + AlH₃(NMe₃) → [C₆H₅N]AlH₂(NMe₃)* + H₂, where the inhibitor's group is in square brackets.", "rev-vdW-DF2": 2.04, "optB88-vdW": 1.87}]}, {"quantity": "the energy of the fastest reaction's top on the layer with one molecule missing, from the reactants, in eV", "methods_and_checks": ["Plane-wave PAW DFT on slabs in the DFT code. Learned potentials proposed the structures, r²SCAN+rVV10 converged them, and any other method is a single point on those. Energies have no zero-point terms. Each member has the fastest of its searched reactions, by transition-state theory at 250 °C and 10 Pa, so the sort can change along the series. A product can fall back until its by-product leaves, or until a further step uses it up, which is assumed to take a second. An H atom that splits off an arriving molecule on a metal is assumed not to return. The layer is one packing in a small periodic cell, on an ideal slab, and a missing molecule repeats in every cell. A real layer has a range of gaps, and boundaries and dirt, and can spread aside to make room. A co-reactant can also change it, as by hydrolysing a silane's remaining ligands. So these numbers don't say whether a real film grows. No barrier in a layer has been checked against a measurement. Forty cases on layers were searched again, from another seed and with twice the effort. In r²SCAN+rVV10, 76 bound states moved by 0.06 eV on average (5% of the binding), and three were lower by 0.2 to 0.9 eV. 126 reactions' tops moved by 0.15 eV (13% of their mean distance from the gas's level): 12 were lower by 0.2 to 1.3 eV, and 14 higher by 0.2 to 1.0. So the fastest rate at 250 °C moved over a hundredfold on 17 of 75 faces. Both searches share their potentials and their rules for sites, and can miss the same path. These are calculated steps on ideal slabs, and no forecast of whether or where a film grows, even where the methods agree. A rule that we built on such steps called 22 of 50 published cases of selective deposition rightly (44%), where always saying “no selectivity” gets 25."], "members": [{"member": "BuSH [butanethiol]", "note": "[C₄H₉S]* + AlH₃(NMe₃) → H* + [C₄H₉S]AlH₂(NMe₃), where the inhibitor's group is in square brackets. Its top is a constrained structure, and no saddle. Its products apart lie higher still.", "r²SCAN+rVV10": 0.06, "rev-vdW-DF2": 0.33, "optB88-vdW": 0.2}, {"member": "aniline", "note": "[C₆H₅N]H* + AlH₃(NMe₃) → [C₆H₅N]AlH₂(NMe₃)* + H₂, where the inhibitor's group is in square brackets. Its top is a constrained structure, and no saddle.", "r²SCAN+rVV10": 0.07, "rev-vdW-DF2": 0.09, "optB88-vdW": -0.19}], "agreement": {"margin": 0.1, "all methods": {"on_each_member's_sign": {"agree": 0, "disagree": 0, "too_close_to_tell": 2}, "on_each_pair's_order": {"agree": 0, "disagree": 0, "too_close_to_tell": 1}}, "rev-vdW-DF2 against r²SCAN+rVV10": {"on_each_member's_sign": {"agree": 0, "disagree": 0, "too_close_to_tell": 2}, "on_each_pair's_order": {"agree": 0, "disagree": 0, "too_close_to_tell": 1}, "mean_difference": 0.145, "mean_absolute_difference_as_percent_of_the_mean_size": null, "mean_absolute_difference_in_changes_between_members_as_percent_of_their_mean_size": null}, "optB88-vdW against r²SCAN+rVV10": {"on_each_member's_sign": {"agree": 0, "disagree": 0, "too_close_to_tell": 2}, "on_each_pair's_order": {"agree": 0, "disagree": 0, "too_close_to_tell": 1}, "mean_difference": -0.06, "mean_absolute_difference_as_percent_of_the_mean_size": null, "mean_absolute_difference_in_changes_between_members_as_percent_of_their_mean_size": null}}}]}